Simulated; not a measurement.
{"formula": "Mg2TaN3", "space_group": "C2/m", "property": "thermal expansion", "method": {"name": "harmonic phonons by finite displacements in r²SCAN", "program": "Our DFT code for the forces and phonopy 4.13 for the interpolation, with our own scripts for the force constants and sums", "known_error": "In our tests of r²SCAN, 11 of 136 crystals with a measured structure had an imaginary mode, and in 7 crystals whose lowest mode was at 20i to 73i cm⁻¹, VASP's lay within 9 cm⁻¹ of it."}, "notes": ["Wavevectors q are in the reciprocal axes of the conventional cell. After ≡ comes the shortest equivalent one.", "The values leave out spin–orbit coupling.", "The remaining notes are on the crystal's structure and ground state.", "The gap in r²SCAN is typically 20 to 30% too narrow, by our tests."], "structure": {"cell": {"a": 5.35, "b": 9.251, "c": 5.351, "beta": 109.64}, "sites": [["Mg", "2a", 0, 0, 0], ["Mg", "2d", 0, 0.5, 0.5], ["Mg", "4g", 0, 0.3372, 0], ["Ta", "4h", 0, 0.168, 0.5], ["N", "4i", 0.2308, 0, 0.7377], ["N", "8j", 0.2479, 0.1743, 0.2672]], "relaxed_in": "r²SCAN", "starting_structure": "a guess, made by putting other elements into another crystal's structure, and relaxing or resizing it with learned potentials"}, "values": {"mean_linear_expansion_at_300_K_1e-6_per_K": null}, "ground_state": {"method": "r²SCAN", "program": "our DFT code", "energy_above_hull_meV_per_atom": 0, "magnetic_order": "none"}, "notes_on_the_results": {"notes": ["No expansion was calculated, since the quasi-harmonic approximation needs every phonon to be real.", "There are imaginary modes at 4 of the 6 wavevectors that were calculated. The lowest calculated mode is 39i cm⁻¹ at the zone-boundary point q = (1, 0, 0) ≡ (0, 1, 0). It has 99% of its kinetic energy on Ta, and moves the atoms mostly along a. Ta moves furthest. So the crystal would distort at 0 K, unless zero-point motion prevents it. Heat can make such a structure stable, which harmonic phonons can't show."]}, "run_times": {"this_property": ["Our DFT code, r²SCAN single point, 27 runs (12 atoms, 192 k-points): 18 to 32 s each on 4 vCPUs (AMD EPYC), summing to 13 min.", "Our DFT code, r²SCAN single point, 72 runs (24 atoms, 96 k-points): 12 to 25 s each on 16 vCPUs (AMD EPYC), summing to 20 min.", "Our DFT code, r²SCAN DFPT permittivity and Born charges with their ground state (12 atoms, 5×5×5 k-mesh, further k-points of its own for the field's response): 19 s on 16 vCPUs (AMD EPYC).", "phonopy, phonon spectrum and thermal properties from given force constants (12 atoms): 4 s on 4 vCPUs (AMD EPYC).", "phonopy, phonon density of states from given force constants (12 atoms): 3 s on 4 vCPUs (AMD EPYC).", "Together these used 6.2 vCPU-hours."]}}